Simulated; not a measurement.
{"property": "nucleation of a metal on a surface: a small cluster, flat against heaped", "metal": "Sn", "atoms": 5, "substrate": "monolayer 1T-PtSe₂", "series": ["Sn clusters on monolayer 1T-PtSe₂, by the number of atoms", "Clusters of 5 atoms on monolayer 1T-PtSe₂, by the metal", "Clusters of 5 Sn atoms, by the substrate"], "slab": "It's one free-standing layer. Its cell has 48 atoms.", "method": "Plane-wave PAW DFT, with a dipole correction, a 2×2 k-mesh and 0.03 eV of Gaussian smearing, from which the energies are extrapolated to none. r²SCAN+rVV10 (cutoff 570 eV) chose the structures. PBEsol (420 eV) and rev-vdW-DF2 (420 eV) relaxed those again wherever they give a value, with no wider search. Each of these has its own lattice constant. In the DFT code each final energy had a search for lower electronic states with collinear spins, which doesn't try every magnetic order. There is no spin–orbit, zero-point or thermal term, and no vibrations were calculated. The free atom is in each method's lowest state, which needn't be the real atom's.", "search": "The learned potentials PET-MAD-S v1.6.0 and PET-OMat-S v1.0.0 (with D3) and a third one relaxed 470 random, grown and altered starts, and any that split or came within 4.3 Å of its periodic image was dropped. r²SCAN+rVV10 at 450 eV on a 1×1 k-mesh shifted off Γ began to relax 20 of their low structures, and went on with 8, of which 3 had the full settings. A potential also chose some of the relaxations' steps, but every structure here ends on DFT's own forces (at most 0.06 eV/Å, or 0.08 in the other relaxed methods).", "definitions": "A cluster is heaped if an atom sits on top of others, or stands over 1.2 Å above one and clearly further from the slab, so an upright one counts. Any other is called flat, and can be tilted, puckered or even three-dimensional. Either may be a saddle. One under which a bond of the slab has parted counts apart, as reacted. Reactions, alloying and defects weren't searched for. But for their difference, the energies are of the lower of flat and heaped, and a positive binding is a gain.", "known_errors": "This method missed our own marks against measurements. In r²SCAN+rVV10, dimers' binding on metals had a median error of 47% (0.09 eV; always guessing the measured median gives 34%), too strong in 6 of 14, with the right sign in 10 of 11 changes over 0.1 eV. Lone atoms' binding, nearly all on metals, had a median error of 26% (0.53 eV; always guessing the measured median gives 15%), too strong in 21 of 26, with the right sign in 48 of 62 changes over 0.1 eV. Whether the flat cluster of six is the lower gave the observed wetting in 50 of 59 pairs, and wrongly said 'wets' in 9 and 'does not wet' in 0, while guessing that metals alone are wetted gets 50. No nitride, silica or passivated face was among these. A search of twice the effort from another seed, on 25 random pairs of this sort, ended over 0.1 eV lower for 8 of 129 structures and as much higher for 1 (by at most 1.2 eV, or 11% of that one's binding against free atoms). It found 6 forms that the first hadn't, and missed 3. With a denser mesh (and a metal one layer thicker) or a wider sheet, the binding per atom of 12 clusters of four against free atoms moved by at most 0.09 eV (2%). Heaped less flat moved by at most 0.11 eV (10% of its mean size), but for one case whose new search missed the lowest heap, by 2.0 eV.", "doubts": ["Some of these results are doubtful; see the notes after them."], "energies_eV": {"heaped less flat, for the whole cluster (positive if flat is lower)": {"r²SCAN+rVV10": -0.19, "PBEsol": -0.37, "rev-vdW-DF2": -0.22}, "binding per atom, against lone adatoms": {"r²SCAN+rVV10": 1.09, "PBEsol": 0.97, "rev-vdW-DF2": 0.9}, "binding of the last atom, against a lone adatom": {"r²SCAN+rVV10": 1.44, "PBEsol": 1.42, "rev-vdW-DF2": 1.22}, "binding per atom, against free atoms": {"r²SCAN+rVV10": 2.72, "PBEsol": 2.95, "rev-vdW-DF2": 2.73}, "binding against two clusters, of 3 and 2 atoms": {"r²SCAN+rVV10": 1.77, "PBEsol": 1.98, "rev-vdW-DF2": 1.66}}, "agreement_on_the_sign": {"heaped less flat, for the whole cluster (positive if flat is lower)": "all 3 methods agree", "binding per atom, against lone adatoms": "all 3 methods agree"}, "structures_in_r²SCAN+rVV10": {"surface_cell_ang": [[14.74, 0.0], [7.37, 12.76]], "flat": {"shape": "planar", "raised_atoms": 0, "distances_between_neighbours_ang": [2.92, 2.92, 3.03, 3.03, 3.12, 3.19, 3.19], "each_atom's_nearest_in_the_slab_ang": ["Se 2.72", "Se 2.68", "Se 2.72", "Se 2.80", "Se 2.80"], "heights_over_the_clean_slab's_highest_atom_but_H_ang": [2.62, 2.54, 2.62, 2.71, 2.71], "largest_move_of_a_slab_atom_but_H_ang": 0.14, "bader_charge_e": 0.99, "atoms'_Hirshfeld_moments_muB": [0.0, 0.0, 0.0, 0.0, 0.0], "moment_of_the_cell_muB": 0.0, "work_function_eV": 4.14, "binding_within_the_cluster_lifted_off_and_frozen_eV": 10.96, "binding_of_that_frozen_cluster_to_the_slab_eV": 2.45, "distance_to_its_periodic_image_ang": 8.9, "atoms_from_its_middle_ang": ["Sn 0.63 2.17 -0.02", "Sn -0.99 -0.57 -0.10", "Sn 2.20 -0.53 -0.02", "Sn 0.54 -3.06 0.07", "Sn -2.38 1.99 0.07"], "nearest_slab_atoms_ang": ["Se -1.18 -0.68 -2.77", "Se 2.48 -0.68 -2.72", "Se 0.64 2.50 -2.72", "Se 0.64 -3.79 -2.63", "Se -2.97 2.46 -2.63"]}, "heaped": {"shape": "three-dimensional", "raised_atoms": 1, "distances_between_neighbours_ang": [2.83, 2.95, 2.95, 2.95, 2.96, 2.97, 3.14, 3.14, 3.37], "each_atom's_nearest_in_the_slab_ang": ["Se 3.38", "Se 2.93, Se 3.22", "Se 2.92, Se 3.23", "Se 4.67", "Se 4.00"], "heights_over_the_clean_slab's_highest_atom_but_H_ang": [2.83, 2.42, 2.42, 4.78, 3.55], "largest_move_of_a_slab_atom_but_H_ang": 0.11, "bader_charge_e": 0.54, "atoms'_Hirshfeld_moments_muB": [0.0, 0.0, 0.0, 0.0, 0.0], "moment_of_the_cell_muB": 0.0, "highest_filled_and_lowest_empty_level_on_the_mesh_from_the_vacuum_eV": [-5.05, -4.52], "binding_within_the_cluster_lifted_off_and_frozen_eV": 11.66, "binding_of_that_frozen_cluster_to_the_slab_eV": 1.94, "distance_to_its_periodic_image_ang": 10.9, "atoms_from_its_middle_ang": ["Sn 2.09 1.21 -0.37", "Sn -1.02 1.35 -0.78", "Sn 0.67 -1.56 -0.78", "Sn 0.30 0.18 1.58", "Sn -2.04 -1.18 0.35"], "nearest_slab_atoms_ang": ["Se 0.36 0.20 -3.10", "Se -1.44 3.45 -3.19", "Se 2.27 -2.98 -3.19"]}}, "lone_adatom": {"binding_against_the_free_atom_eV": {"r²SCAN+rVV10": 1.63, "PBEsol": 1.98, "rev-vdW-DF2": 1.84}, "in_r²SCAN+rVV10": {"each_atom's_nearest_in_the_slab_ang": ["Se 2.68, Se 2.69, Pt 3.07, Se 3.07"], "heights_over_the_clean_slab's_highest_atom_but_H_ang": [1.83], "largest_move_of_a_slab_atom_but_H_ang": 0.14, "bader_charge_e": 0.72, "atoms'_Hirshfeld_moments_muB": [0.0], "moment_of_the_cell_muB": 0.0, "highest_filled_and_lowest_empty_level_on_the_mesh_from_the_vacuum_eV": [-4.39, -4.31]}}, "free_atom's_unpaired_electrons": {"r²SCAN+rVV10": 2.0, "PBEsol": 2.0, "rev-vdW-DF2": 2.0, "HSE06+D3(BJ)": 2.0}, "clean_slab_in_r²SCAN+rVV10": {"band_edges_from_the_vacuum_on_a_3x3_mesh_through_Gamma_eV": [-5.95, -4.36]}, "other_runs": "Those of the lone adatom, the clean slab and the other references are in this pair's record of two atoms, and each smaller cluster's in its own.", "notes_on_the_results": {"doubts": ["The program questioned the state or energy of the flat cluster of 4 in HSE06+D3(BJ) (excitonic_instability), the heaped cluster of 4 in r²SCAN+rVV10 (unconfirmed_state), the heaped cluster of 4 in HSE06+D3(BJ) (excitonic_instability, unconfirmed_state), the free atom in PBEsol (fractionally_occupied_shell) and the free atom in rev-vdW-DF2 (fractionally_occupied_shell)."]}, "run_times": ["relaxations with a learned potential, and not DFT, 5 runs (53 atoms): 1 to 14 s each on one shared H100.", "search for a cluster's structures on the learned potential PET-MAD-S v1.6.0 (53 atoms): 160 s on 8 vCPUs (Intel Xeon).", "search for a cluster's structures on the learned potential PET-OMat-S v1.0.0 (53 atoms): 136 s on 8 vCPUs (Intel Xeon).", "r²SCAN+rVV10 points of a first look at a cluster, in the DFT code, 10 runs (53 atoms): 11 to 16 s each on one H100.", "r²SCAN+rVV10 points of a first look at a cluster (first steps chosen on PET-MAD-S v1.6.0, corrected to them), in the DFT code, 5 runs (53 atoms): 18 to 22 s each on one H100.", "r²SCAN+rVV10 points of a first look at a cluster (first steps chosen on PET-OMat-S v1.0.0, corrected to them), in the DFT code, 5 runs (53 atoms): 17 to 21 s each on one H100.", "r²SCAN+rVV10 points that relax a cluster, in the DFT code, 6 runs (53 atoms): 10 to 17 s each on one H100.", "r²SCAN+rVV10 points that relax a cluster (first steps chosen on PET-OMat-S v1.0.0, corrected to them), in the DFT code (53 atoms): 28 s on one H100.", "r²SCAN+rVV10 points that relax a cluster (first steps chosen on PET-MAD-S v1.6.0, corrected to them), in the DFT code (53 atoms): 25 s on one H100.", "r²SCAN+rVV10 points that relax a cluster, with the search for lower states, in the DFT code, 2 runs (53 atoms): 36 to 37 s each on one H100.", "r²SCAN+rVV10 points that relax a cluster, with the search for lower states (first steps chosen on PET-OMat-S v1.0.0, corrected to them), in the DFT code (53 atoms): 38 s on one H100.", "PBEsol points that relax a cluster, with the search for lower states, in the DFT code (53 atoms): 17 s on one H100.", "rev-vdW-DF2 points that relax a cluster, with the search for lower states, in the DFT code (53 atoms): 18 s on one H100.", "r²SCAN+rVV10 single points of a cluster lifted off its slab, with the search for lower states, in the DFT code, 2 runs (5 atoms): 14 to 15 s each on one H100.", "PBEsol points that relax a cluster, with the search for lower states (first steps chosen on PET-OMat-S v1.0.0, corrected to them), in the DFT code (53 atoms): 26 s on one H100.", "rev-vdW-DF2 points that relax a cluster, with the search for lower states (first steps chosen on PET-OMat-S v1.0.0, corrected to them), in the DFT code (53 atoms): 25 s on one H100."]}